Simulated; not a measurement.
{"formula": "Ti2MnFe3", "space_group": "R-3m", "property": "magnetic ground state among collinear orders", "method": {"name": "r²SCAN", "program": "dft", "known_error": "On metals of V to Ni other than oxides and halides in our tests, it told rightly whether a magnet has a net moment or is an antiferromagnet in 82 of 96, made strong magnets' net moments 14% too large on average, and gave moments to 13 of 22 that have no magnetic order. Its competing phases and elements may have used any of our builds. Put on one zero, their energies agreed within 0.13 meV per atom in nine of ten, but about one magnetic run in fifty ended in another state."}, "notes": ["The moments are spins alone, and a site's is that within a sphere whose radius is about 0.4 of its atom's shortest bond.", "Moments that are too large can reverse the polarisation's sign, as they do in iron.", "In our tests r²SCAN made most magnetic metals' net moments too large, a few by over half. A weak moment can be several times too large, and even a large one may not be real."], "caution": "Some of these results are doubtful; see the notes after them.", "values": {"magnetic_order": "ferrimagnetic", "kind_of_order_is_decided_in_this_method": true, "net_moment_μB_per_formula_unit": 6.83, "magnetisation_T": 0.99, "site_moments_μB": {"Ti": -1.12, "Mn": 2.8, "Fe": 2.44}, "spin_polarisation_at_fermi_level_percent": -1, "list_of_orders": [{"order": "the ground state's order (spins opposed in none of the Fe–Fe pairs at 2.40 Å, none of the Fe–Mn pairs at 2.45 Å and all of the Mn–Ti pairs at 2.82 Å)", "energy_meV_per_magnetic_atom": 0}, {"order": "spins opposed in none of the Fe–Fe pairs at 2.40 Å, half of the Fe–Mn pairs at 2.45 Å and half of the Mn–Ti pairs at 2.82 Å (0.2 to 0.6 μB on Ti)", "energy_meV_per_magnetic_atom": 142}, {"order": "Fe opposed to Mn (spins opposed in none of the Fe–Fe pairs at 2.40 Å, all of the Fe–Mn pairs at 2.45 Å and none of the Mn–Ti pairs at 2.82 Å) (0.4 μB on Ti)", "energy_meV_per_magnetic_atom": 234}]}, "structure": {"cell": {"a": 4.806, "c": 12.108}, "sites": [["Ti", "6c", 0, 0, 0.3755], ["Mn", "3a", 0, 0, 0], ["Fe", "9d", 0.5, 0, 0.5]], "relaxed_in": "r²SCAN", "starting_structure": "a guess, made by putting other elements into a known structure and scaling its cell"}, "ground_state": {"method": "r²SCAN", "program": "dft", "energy_above_hull_meV_per_atom": 0}, "notes_on_the_results": {"notes": ["By their coarse meshes of k-points, the list's energies can be several meV off.", "The polarisation is averaged over about 0.1 eV, and is negative since it favours the minority spin.", "This is the lowest state found from 16 collinear starts. The list's distances and energies, per Mn or Fe atom, are from rougher runs with fewer k-points, on the structure relaxed from parallel spins. Some spins of a parallel start turned over by themselves, so there is no relaxed parallel state to compare with. The list leaves out further states, from +282 up."]}}